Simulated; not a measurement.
{"formula": "GaTi5Se8", "space_group": "P1", "property": "magnetic ground state among collinear orders", "method": {"name": "r²SCAN", "program": "dft", "known_error": "On metals with no moment on V to Ni or in an f shell in our tests, it told rightly whether a magnet has a net moment or is an antiferromagnet in 4 of 7, gave moments to 7 of 18 that have no magnetic order, and made weak magnets' moments several times too large. Its competing phases and elements may have used any of our builds. Put on one zero, their energies agreed within 0.13 meV per atom in nine of ten, but about one magnetic run in fifty ended in another state."}, "notes": ["The moments are spins alone, and a site's is that within a sphere whose radius is about 0.4 of its atom's shortest bond.", "A label such as Ti1 counts that element's sites, in the structure's order.", "The polarisation is averaged over about 0.1 eV.", "Without a U, r²SCAN can turn an insulating sulfide or selenide with moments into a metal, as r²SCAN did GaV₄S₈ in our tests, though most such metals had no gap in HSE06 either.", "r²SCAN can give a metal moments that are too large, or that the real one lacks, and can choose the wrong order."], "caution": "Some of these results are doubtful; see the notes after them.", "values": {"magnetic_order": "ferromagnetic", "kind_of_order_is_decided_in_this_method": true, "net_moment_μB_per_formula_unit": 4.01, "magnetisation_T": 0.15, "site_moments_μB": {"Ti1": 0.59, "Ti3": 0.5, "Ti4": 0.57, "Ti2": 0.76, "Ti5": 0.8, "Se7": -0.04, "Se8": -0.04, "Se5": -0.04, "Se2": -0.05}, "spin_polarisation_at_fermi_level_percent": 33, "list_of_orders_from_another_structure_or_filling": [{"order": "parallel spins", "energy_meV_per_magnetic_atom": 0}, {"order": "spins opposed in none of the Ti–Ti pairs at 3.26 Å, none at 3.28 Å, all at 4.15 Å and none at 4.78 Å", "energy_meV_per_magnetic_atom": 3.5}, {"order": "spins opposed in all of the Ti–Ti pairs at 3.26 Å and half at 4.15 Å (0.4 to 0.7 μB on only 3/5 of the Ti)", "energy_meV_per_magnetic_atom": 5.8}, {"order": "spins opposed in all of the Ti–Ti pairs at 3.26 Å, none at 3.28 Å, all at 4.15 Å and all at 4.78 Å", "energy_meV_per_magnetic_atom": 6.1}]}, "structure": {"cell": {"a": 3.612, "b": 9.155, "c": 9.631, "alpha": 103.76, "beta": 100.76, "gamma": 90.09}, "sites": [["Ga", "1a", 0, 0, 0], ["Ti", "1a", 0.2898, 0.4693, 0.9354], ["Ti", "1a", 0.5809, 0.1161, 0.5184], ["Ti", "1a", 0.6407, 0.4823, 0.6372], ["Ti", "1a", 0.9432, 0.4583, 0.2387], ["Ti", "1a", 0.9996, 0.819, 0.3536], ["Se", "1a", 0.0507, 0.3118, 0.4584], ["Se", "1a", 0.1262, 0.97, 0.6118], ["Se", "1a", 0.2047, 0.6537, 0.7648], ["Se", "1a", 0.3749, 0.2839, 0.1049], ["Se", "1a", 0.4532, 0.968, 0.2569], ["Se", "1a", 0.5285, 0.6262, 0.4141], ["Se", "1a", 0.7151, 0.2952, 0.7882], ["Se", "1a", 0.8635, 0.6425, 0.0826]], "relaxed_in": "r²SCAN", "starting_structure": "a guess, made by putting other elements into another crystal's structure, and relaxing or resizing it with learned potentials"}, "ground_state": {"method": "r²SCAN", "program": "dft", "energy_above_hull_meV_per_atom": 53}, "notes_on_the_results": {"notes": ["By their coarse meshes of k-points, the list's energies can be several meV off.", "The runs in the list of orders had another structure, spin state or filling of the orbitals than the ground state, so their energies don't measure the coupling of its spins.", "The crystal's relaxation began in space group C2/m with 14 atoms in the primitive cell, and didn't keep that symmetry.", "This is the lowest state found from 28 collinear starts. The list's distances and energies, per Ti, are from rougher runs with fewer k-points, on the structure to which parallel spins first relaxed. With the two compared states relaxed and with the full k-points, the best other state (spins opposed in all of the pairs at 3.26 Å, none at 3.28 Å, none at 4.15 Å and all at 4.78 Å) lies 4.4 meV per Ti higher. The list leaves out further states, from +6.3 up.", "Parallel spins gain 22 meV per Ti by a distortion that changes the crystal's symmetry, to which an opposed order led, and the comparison allows for that."]}}